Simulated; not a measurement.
{"material": "Im-3m Nb(110) on Pm-3m RbHgF₃(110)", "family": "metals on semiconductors and insulators", "design": {"substrate": "RbHgF3", "film": "Nb", "fit": 1}, "method": "One abrupt interface between two stoichiometric slabs in vacuum, at 0 K, with the film strained to the substrate. Indices are on the axes of each space group's standard setting. Each crystal was relaxed beforehand in r²SCAN+rVV10 in VASP. The learned potential PET-MAD ranked its faces and endings, and with D3 chose the arrangement, and but for magnetic metals and some other magnets set the film's thinning and inner displacements and each slab's far face, which DFT holds as they are. r²SCAN+rVV10 in our DFT code (PAW, 480 eV, dipole correction) relaxed up to 6 Å on each side of the interface, and the same atoms of each slab alone, for up to three pairs of endings. The values are those of the pair with the highest work of separation less the cost of its two cuts, which is the potential's less what the bare slabs gain in DFT. Band edges are those of the unstrained bulk crystals in HSE06, plus any spin–orbit shift from r²SCAN in VASP, lined up by the atoms' potentials in each slab's middle, and followed to the interface along any field there.", "check_against_measurements": {"summary": "The barriers were compared with published measurements on 249 pairs, whatever face was measured and with a pair's two barriers related by its measured gap, and were 0.45 eV off for electrons and 0.53 for holes (root mean square), with the largest misses on wide gaps. Their differences between two substrates under one metal beat predicting none, though for electrons only narrowly without the gaps of over 5 eV, but those between two metals on one substrate didn't: they were 0.44 eV off against 0.38, though 70% of those measured at 0.2 eV or more had the right sign. The works were compared with those of 62 pairs, mostly from liquid drops on ceramics or glass and then raised by 28% (the median by which the solid metals' calculated surface energies exceed their liquids' measured surface tensions), and were 0.76 J/m² too high on average, most of all on nitrides, SiC and diamond, and their differences were worse than predicting none (1.04 against 0.54 J/m²). The dipole is unchecked. Where two metals' barriers were calculated to differ by 0.65 eV or more, the measured difference was typically a third of that, so a ranking of metals is the calculation's, and may not hold in real contacts. The 25 electron barriers that were calculated at 0.6 eV or less, with 1.5 eV or more for holes, were 0.5 eV too low on average. About a fifth of the library was added after this comparison: most of its magnets, ordered alloys and semimetals, every crystal of over 24 atoms, and those with Pr, Nd or a noble gas. Eleven electron barriers with those metals, seven of them Cr's, were then 0.77 eV off, or 0.43 without Cr on BN, which was 2.2 eV too low. Three more were stopped unfinished.", "properties": {"electron barrier": {"bar": "missed, with an error in a change of substrate of 0.63 eV, against a bar of 0.40 and 1.31 for predicting no change", "least_change_taken_as_resolved": "0.65 eV"}, "hole barrier": {"bar": "missed, with an error in a change of substrate of 0.80 eV, against a bar of 0.40 and 1.71 for predicting no change", "least_change_taken_as_resolved": "0.8 eV"}}, "failed": {"a barrier's change between two metals on one substrate": "an error of 0.44 eV, against a bar of 0.40 and 0.38 for predicting no change", "work of separation": "an error in a change of 1.04 J/m², against a bar of 0.45 and 0.54 for predicting no change"}}, "known_limit": "Against measurements of liquid metals on crystals with a gap, this method's works of separation did worse than predicting no change. They are those of ideal, clean faces, and can be many times the measured ones, above all on diamond, SiC and nitrides.", "warnings": ["Nothing tests how far the two crystals would react in time, or whether this interface could be grown. Other faces, endings or oxygen contents can give very different values."], "caution": "Some of these results are doubtful; see the notes after them.", "substrate": {"formula": "RbHgF3", "space_group": "Pm-3m", "lattice_lengths_A": [4.53, 4.53, 4.53], "face": "(110)", "cells_in_the_ending": 1, "outer_planes_before_relaxing": "F, RbHgF at 1.6 Å (the cut goes through a plane of F₂, and leaves it partly filled, with F)", "on_the_relaxed_bare_face": "each element's outermost atom lies at a depth of 0.0 Å for F, 1.2 Å for Hg and 1.2 Å for Rb", "hse06_gap_eV": 2.22, "r2scan_rvv10_gap_without_spin_orbit_coupling_eV": 1.08, "spin_orbit_coupling_included": true, "bare_ionisation_energy_eV": 7.31, "bare_electron_affinity_eV": 5.08}, "film": {"formula": "Nb", "space_group": "Im-3m", "lattice_lengths_A": [3.294, 3.294, 3.294], "face": "(110)", "cells_in_the_ending": 1, "outer_planes_before_relaxing": "Nb, Nb at 2.3 Å", "note": "The lattice lengths are the unstrained crystal's, and the bare levels the strained film's.", "bare_work_function_eV": 4.8}, "fit": "4 cells of Nb(110) on 1 of RbHgF₃(110), with [1-10] along [001], in 29.0 Å² and 55 atoms; the film is strained by −2.8% and −2.8% in the plane and +4.6% along its normal", "values": {"electron_barrier_eV": -0.27, "hole_barrier_eV": 2.49, "work_of_separation_J_per_m2": 3.5, "shortest_distance_across_A": 2.19, "interface_dipole_eV": -0.01}, "standard_errors": {"electron_barrier_eV": 0.27, "hole_barrier_eV": 0.27, "interface_dipole_eV": 0.27}, "definitions": {"electron_barrier_eV": "The substrate's conduction edge less the Fermi level.", "hole_barrier_eV": "The Fermi level less the substrate's valence edge.", "work_of_separation_J_per_m2": "The energy to part the interface into two relaxed slabs, with the film still strained.", "shortest_distance_across_A": "The shortest distance between an atom of the substrate and one of the film.", "interface_dipole_eV": "How far joining raises the film's levels against the substrate's, from where a common vacuum level puts them.", "standard_errors": "Rough allowances for tied endings, a field in a slab, charge in r²SCAN's bands or a semimetal's gap on the k-mesh. They aren't statistical, and leave out the method's own error."}, "search": ["the learned potential PET-MAD, with D3's dispersion, relaxed 32 placings, and has a work of separation of 3.50 J/m² for this one", "RbHgF₃ ends, before relaxing and in one cell of its face, in F, RbHgF at 1.6 Å (the cut goes through a plane of F₂, and leaves it partly filled, with F)"], "other_endings": [], "bonding": "shortest distance across 2.19 Å (Nb–F, the film's atom first); contacts within 1.17 times their covalent radii and 0.7 Å of both atoms' shortest: Nb–F 20.7 per nm² at 2.19–2.28 Å, Nb–Hg 3.4 per nm² at 2.93 Å", "structure": {"cell_A": [[4.53, 0.0, 0.0], [0.0, 6.406, 0.0], [0.0, 0.0, 46.08]], "symbols": "F Rb Hg F F F Rb Hg F F F Rb Hg F F F Rb Hg F F F Rb Hg F F F Rb Hg F F F Rb Hg F F Nb Nb Nb Nb Nb Nb Nb Nb Nb Nb Nb Nb Nb Nb Nb Nb Nb Nb Nb Nb", "substrate_atoms": 35, "positions_from_the_learned_potential_A": [[2.26, 4.7, 6.67], [0.0, 5.85, 7.94], [2.27, 2.96, 7.81], [0.0, 2.86, 8.32], [2.27, 1.02, 8.7], [2.25, 4.53, 9.67], [4.52, 3.27, 11.1], [2.27, 0.03, 10.86], [0.0, 0.18, 10.98], [2.26, 4.8, 12.5], [2.26, 1.6, 12.5], [0.0, 0.0, 14.1], [2.26, 3.2, 14.1], [0.0, 3.2, 14.1], [2.26, 1.6, 15.7], [2.26, 4.8, 15.7], [0.0, 3.2, 17.31], [2.26, 0.0, 17.31], [0.0, 0.0, 17.31], [2.26, 4.8, 18.91], [2.26, 1.6, 18.91], [0.0, 0.0, 20.51], [2.26, 3.2, 20.51], [0.0, 3.2, 20.51], [2.26, 1.6, 22.11], [2.26, 4.8, 22.11], [4.52, 3.18, 23.4], [2.27, 6.4, 23.72], [0.01, 0.05, 23.59], [2.29, 4.62, 25.31], [2.31, 1.44, 25.59], [4.52, 6.08, 26.28], [2.16, 3.1, 27.27], [4.35, 1.26, 28.46], [2.06, 6.23, 28.43], [0.41, 6.21, 39.41], [0.41, 1.41, 37.09], [0.41, 6.22, 34.66], [0.41, 1.4, 32.21], [0.45, 6.15, 29.97], [2.67, 1.41, 39.41], [2.68, 3.01, 37.09], [2.68, 1.41, 34.66], [2.68, 3.0, 32.21], [2.71, 1.4, 29.9], [0.41, 3.01, 39.41], [0.41, 4.62, 37.09], [0.41, 3.01, 34.66], [0.42, 4.59, 32.22], [0.46, 2.99, 29.77], [2.67, 4.61, 39.41], [2.68, 6.22, 37.09], [2.68, 4.62, 34.66], [2.68, 6.2, 32.24], [2.73, 4.57, 29.79]], "relaxed_positions_A": [[2.26, 4.7, 6.67], [0.0, 5.85, 7.94], [2.27, 2.96, 7.81], [0.0, 2.86, 8.32], [2.27, 1.02, 8.7], [2.25, 4.53, 9.67], [4.52, 3.27, 11.1], [2.27, 0.03, 10.86], [0.0, 0.18, 10.98], [2.26, 4.8, 12.5], [2.26, 1.6, 12.5], [0.0, 0.0, 14.1], [2.26, 3.2, 14.1], [0.0, 3.2, 14.1], [2.26, 1.6, 15.7], [2.26, 4.8, 15.7], [0.0, 3.2, 17.31], [2.26, 0.0, 17.31], [0.0, 0.0, 17.31], [2.26, 4.8, 18.91], [2.26, 1.6, 18.91], [0.0, 0.0, 20.51], [2.26, 3.2, 20.51], [0.0, 3.2, 20.51], [2.26, 1.6, 22.11], [2.26, 4.8, 22.11], [4.52, 3.16, 23.4], [2.26, 6.39, 23.74], [-0.0, 0.05, 23.54], [2.28, 4.56, 25.34], [2.26, 1.46, 25.59], [4.52, 6.07, 26.23], [2.2, 3.13, 27.3], [4.38, 1.28, 28.38], [2.09, 6.23, 28.37], [0.4, 6.19, 39.39], [0.4, 1.39, 37.07], [0.4, 6.19, 34.64], [0.4, 1.39, 32.2], [0.46, 6.15, 29.87], [2.67, 1.39, 39.39], [2.67, 2.99, 37.07], [2.67, 1.39, 34.64], [2.69, 2.98, 32.22], [2.74, 1.39, 29.83], [0.4, 2.99, 39.39], [0.4, 4.59, 37.07], [0.4, 2.99, 34.64], [0.4, 4.58, 32.22], [0.44, 3.0, 29.76], [2.67, 4.59, 39.39], [2.67, 6.19, 37.07], [2.67, 4.59, 34.64], [2.68, 6.19, 32.23], [2.74, 4.58, 29.79]], "largest_force_eV_per_A": 0.064}, "notes_on_the_results": {"warnings": ["RbHgF₃'s bare levels, and so the dipole, are those of its partly filled plane, and may be far from a real surface's. So may the line-up, where the crystals hardly bond.", "The Fermi level has reached r²SCAN's own conduction band, whose carriers hold it back, so the barriers are less sure. The edges are read just behind the relaxed atoms.", "A negative barrier's size isn't reliable, since the edges were corrected after the charge had settled, and the k-mesh misses the band's extremum. It means that there is little or no barrier, and that the other is about the gap.", "The joined cell has rearranged, moving an atom of F in RbHgF₃ by 2.4 Å, and another search could end elsewhere.", "The crystals have begun to react or mix, and the values include that. These atoms have lost at least half of their shortest bonds to their own crystal, and are bonded to the other: 1 Hg of RbHgF₃ (from F to Nb) and 2 F of RbHgF₃ (from Hg to Nb)."]}, "run_times": ["structure search with the learned potential PET-MAD and D3 (55 atoms): 145 s on 16 vCPUs (AMD EPYC).", "r²SCAN+rVV10 potentials and edges of a bulk crystal in our DFT code (5 atoms): 4 s on 16 vCPUs (AMD EPYC).", "HSE06 band edges of a bulk crystal in our DFT code (5 atoms): 5 s on 16 vCPUs (AMD EPYC).", "r²SCAN+rVV10 relaxation of a slab in our DFT code, 3 runs (20 to 55 atoms): 35 to 223 s each on 16 vCPUs (Intel Xeon).", "r²SCAN+rVV10 single point of a slab in our DFT code, 3 runs (20 to 55 atoms): 25 to 104 s each on 16 vCPUs (AMD EPYC, Intel Xeon)."]}